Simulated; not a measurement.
{"film": "amorphous In–Ga–Zn oxide (In:Ga:Zn = 1:3:6)", "defect": "one added Cl", "series": "Added Cl atoms in amorphous In–Ga–Zn oxide (In:Ga:Zn = 1:3:6), from site to site", "method": "Plane-wave PAW DFT in our DFT code, at the one k-point (¼, ¼, ¼) and at the film's own fixed lattice. r²SCAN found the structures, with the middle of a smooth cutoff at 330 eV in the searches and then at 540 eV. HSE06, DD-PBE0 and HISS are single points at those structures, at 510 eV. DD-PBE0 has 1/ε∞ = 0.288 of exact exchange, by the film's calculated ε∞, and HISS is a double range-separated hybrid. An even number of electrons was relaxed without spin, and then tested for a lower magnetic state in r²SCAN, but not in the hybrids. \"HSE06, relaxed\" is no single point, but has each structure converged again in HSE06. At each charge DFT relaxed starting structures about the site. Where a first round of those gave a form of the wanted sort, with an even number of electrons, a learned potential proposed more. The lowest form of that sort was taken, which needn't be the lowest in the cell. Where hops were searched, it then settled, step by step, into any lower minimum that it reaches with its charge kept, either over less than 0.2 eV or, if that minimum is no hop away, by a way no higher than its lowest hop. The film wasn't annealed about it. Only the ion Cl⁻ was searched, between the film's atoms or in the place of an O that it pushes out. The first starts lay within about 3.5 Å of the chosen O, and were followed wherever they relaxed to. A hop moves the defect by over 1.5 Å, or changes which anions are bonded to each other. It keeps its charge all the way, and in r²SCAN has a barrier back of at least 0.15 eV. Ways on which the charge leaves for a band weren't aimed at, and don't count. A move of under 2.5 Å counts only if the ion both loses a metal and gains one. Changing places with an O was hardly searched. A hop may only cross the void that it's in, and leaving that can take several times as much, so the lowest doesn't show how mobile it is. A hop's barrier is r²SCAN's highest saddle over the start, with no zero-point energy or correction for images. Where it has several, those within 0.1 eV of that one were tested too, and some lower ones, as where its prefactor is large. Its rate adds the waiting time over any of them that lengthens the wait by a quarter or more in some method. An untested one may still be the slowest. A rate is along that one way, and counts no time in any minimum but the start. A hop's end may fall further. A single hop may be undone, so these aren't the activation energies of diffusion. Climbing-image nudged elastic bands (NEBs) ran towards the likeliest neighbouring minima. A saddle was sought at each hump, and any that converged was relaxed down both sides, until saddles, or NEBs with no hump, joined the two ends, or a few rounds had run. The lowest hops found are given, with each sort of end in turn. Rates are from harmonic transition-state theory with quantum modes and no thermal expansion, times Skodje and Truhlar's tunnelling factor for a parabolic barrier. A prefactor is one saddle's rate divided by exp(−barrier/kT), so it includes the zero-point energy, which the barrier leaves out. Every method's rate has r²SCAN's prefactor, in which any other mode within 15 cm⁻¹ of zero counts as 15. The modes are the whole cell's, at the lower cutoff. Structures and charges are r²SCAN's. A way that was still unjoined after a few rounds of NEBs was dropped, unless those put it under every joined hop, in which case more were run. In, Ga and Zn count as bonded to O, F or N within 2.65, 2.35 and 2.5 Å, and to Cl within 0.35 more. Two anions are bonded within 2.1 Å, or 2.3 with Cl. A metal's count of O leaves out an added O₂. Its bond to O is broken or made if it passes that length by 0.15 Å on both sides.", "film's_making": "The film is modelled by 8 cubic, periodic and stoichiometric cells of 154 atoms, with no surface and no hydrogen of their own. A learned potential cooled each from a melt, at 10 K/ps from 1,900 to 700 K, at no pressure. r²SCAN relaxed the cells to zero pressure, though a cube keeps a shear stress of about 1 GPa, and aged them: it put a vacancy (neutral, and +2) or a proton at each O, or a hydride beside each metal atom, relaxed, undid that and relaxed again, and kept any form that was over 0.04 eV lower with no O–O or metal–metal bond. A wider search can still find lower ones. A sputtered or ALD film isn't made so, and its structure may differ.", "known_errors": "At 14 sites of seven such defects in two compositions, r²SCAN's search was repeated with about twice the starts and paths. Two, of F and Cl in an O's place, found lower starts and hadn't ended. Of the others' 14 lowest barriers, eight stayed within 0.05 eV, and six fell, by 3 to 23%, so a lower hop is often missed. Converged again in cells four times as large, in r²SCAN at the lower cutoff, 13 barriers moved by 0.06 eV (root mean square; 4% of their mean), and one of them by about 20%. Another, which moves 26 atoms, didn't converge there. At the same structures, 94 r²SCAN barriers, none of them O₂'s, differed in VASP by 0.05 eV (root mean square; 4% of their mean), and the oxide ion's by 9%. Against the RPA at the same structures, 131 barriers of F, Cl, N₂ and the oxide ion differed by 8% in r²SCAN, 4% in HSE06, 5% in DD-PBE0 and 14% in HISS (root mean squares, over their mean of 1.3 eV). These defects' prefactors weren't tested, and nor was the harmonic approximation.", "lab_check": "We know of no measured barrier or rate that is surely this defect's, so these values are unchecked.", "cell": {"atoms": "In7 Ga21 Zn42 O84", "side_Å": 12.43, "film's_density_g/cm³": 5.44}, "site": "cell 6, site 96, an O that was chosen at random, apart from its cell's others", "charges": [{"charge": "−1", "start": {"it_is": "a chloride ion", "its_anions": [{"atom": "Cl", "its_metals_(and_how_many_O_each_has)": "Ga at 2.49 Å (4 O), Zn at 2.53 Å (4 O), Zn at 2.70 Å (4 O)", "Bader_charge_e": -0.69}]}, "search": "21 relaxations at neighbouring places, 42 NEBs and 28 saddles, some of which may be the same", "hops": [{"hop": "Cl moves to another place", "its_move_Å": 3.93, "its_metals": {"kept": "none", "lost": "GaZn2", "gained": "InZn"}, "saddles_on_the_way": 2, "film's_change": {"furthest_move": "Cl by 3.93 Å", "move_over_0.5_Å": "1 Cl, 5 O and 1 Zn", "bonds_broken": "1 In–O and 2 Zn–O", "bonds_made": "3 Zn–O"}, "saddle": {"its_unstable_mode_moves_most": "O", "its_anions": [{"atom": "Cl", "its_metals_(and_how_many_O_each_has)": "Zn at 2.40 Å (3 O), In at 2.62 Å (4 O)", "Bader_charge_e": -0.68}], "moving_O's_metals": "Ga at 1.80 Å (4 O), Zn at 1.91 Å (4 O)", "atoms_within_3.5_Å_of_the_moving_O_xyz": "O 0.00 0.00 0.00; Ga -0.53 0.29 1.70; Zn -0.30 0.64 -1.77; O 1.24 0.27 2.33; Zn 1.60 1.92 1.07; O 1.59 0.95 -2.24; Cl -2.69 1.11 0.06; O -0.76 2.18 1.86; Zn 2.29 -1.27 1.83; In -1.01 3.12 -0.08; O -1.85 0.02 -2.84; O -1.42 -0.65 3.05; O -0.50 2.73 -2.06", "imaginary_wavenumber_cm⁻¹": 106}, "end": {"it_is": "a chloride ion", "its_anions": [{"atom": "Cl", "its_metals_(and_how_many_O_each_has)": "Zn at 2.42 Å (3 O), In at 2.62 Å (4 O)", "Bader_charge_e": -0.68}]}, "end_over_the_start_eV": {"r²SCAN": 0.79, "HSE06": 0.82, "DD-PBE0": 0.85, "HISS": 0.93, "HSE06, relaxed": 0.83}, "barrier_eV": {"r²SCAN": 1.35, "HSE06": 1.35, "DD-PBE0": 1.36, "HISS": 1.41, "HSE06, relaxed": 1.36}, "barrier's_range_across_methods": {"eV": 0.06, "percent_of_their_mean": 5}, "zero-point_change_eV": 0.0, "rates": {"100 °C": {"prefactor_THz": 0.38, "log10_of_the_rate_per_second": {"r²SCAN": -6.6, "HSE06": -6.7, "DD-PBE0": -6.8, "HISS": -7.5, "HSE06, relaxed": -6.8}, "range_in_decades": 0.9}, "250 °C": {"prefactor_THz": 0.37, "log10_of_the_rate_per_second": {"r²SCAN": -1.4, "HSE06": -1.4, "DD-PBE0": -1.5, "HISS": -2.0, "HSE06, relaxed": -1.5}, "range_in_decades": 0.6}, "400 °C": {"prefactor_THz": 0.36, "log10_of_the_rate_per_second": {"r²SCAN": 1.5, "HSE06": 1.4, "DD-PBE0": 1.4, "HISS": 1.0, "HSE06, relaxed": 1.4}, "range_in_decades": 0.5}}}, {"hop": "Cl moves to another place", "its_move_Å": 5.25, "its_metals": {"kept": "none", "lost": "GaZn2", "gained": "Zn3"}, "saddles_on_the_way": 4, "film's_change": {"furthest_move": "Cl by 5.25 Å", "move_over_0.5_Å": "1 Cl, 9 O, 5 Zn, 1 In and 1 Ga", "bonds_broken": "2 In–O, 2 Ga–O and 5 Zn–O", "bonds_made": "2 In–O, 2 Ga–O and 4 Zn–O"}, "saddle": {"its_unstable_mode_moves_most": "Cl", "its_anions": [{"atom": "Cl", "its_metals_(and_how_many_O_each_has)": "Zn at 2.26 Å (3 O), Zn at 2.41 Å (4 O), Zn at 2.67 Å (4 O), Zn at 2.75 Å (4 O)", "Bader_charge_e": -0.69}], "atoms_within_3.5_Å_of_the_moving_Cl_xyz": "Cl 0.00 0.00 0.00; Zn 0.31 2.13 0.68; Zn -1.96 -1.38 0.26; O -0.55 -2.38 -0.74; Zn 0.81 -1.63 -1.96; Zn 0.54 -0.22 2.69; O -0.92 2.55 -0.69; O 2.27 1.70 0.21; Zn 2.82 -0.23 0.47; Ga -1.93 1.37 -1.63; O 2.35 -1.68 -0.68; Zn 1.07 -2.75 0.40; O -3.00 0.31 -0.46; O 0.31 1.69 2.52; O 0.65 -2.19 2.20; O -2.21 -1.56 2.13", "imaginary_wavenumber_cm⁻¹": 52}, "end": {"it_is": "a chloride ion", "its_anions": [{"atom": "Cl", "its_metals_(and_how_many_O_each_has)": "Zn at 2.28 Å (3 O), Zn at 2.34 Å (3 O), Zn at 2.41 Å (4 O)", "Bader_charge_e": -0.67}]}, "end_over_the_start_eV": {"r²SCAN": 1.59, "HSE06": 1.68, "DD-PBE0": 1.69, "HISS": 1.69, "HSE06, relaxed": 1.67}, "barrier_eV": {"r²SCAN": 1.96, "HSE06": 1.97, "DD-PBE0": 1.95, "HISS": 1.9, "HSE06, relaxed": 1.97}, "barrier's_range_across_methods": {"eV": 0.07, "percent_of_their_mean": 4}, "zero-point_change_eV": 0.05, "rates": {"100 °C": {"prefactor_THz": 0.81, "log10_of_the_rate_per_second": {"r²SCAN": -14.6, "HSE06": -14.7, "DD-PBE0": -14.5, "HISS": -13.7, "HSE06, relaxed": -14.6}, "range_in_decades": 0.9}, "250 °C": {"prefactor_THz": 1.0, "log10_of_the_rate_per_second": {"r²SCAN": -6.9, "HSE06": -6.9, "DD-PBE0": -6.8, "HISS": -6.3, "HSE06, relaxed": -6.9}, "range_in_decades": 0.7}, "400 °C": {"prefactor_THz": 1.2, "log10_of_the_rate_per_second": {"r²SCAN": -2.6, "HSE06": -2.7, "DD-PBE0": -2.5, "HISS": -2.1, "HSE06, relaxed": -2.7}, "range_in_decades": 0.5}}, "notes": ["Much of the cell rearranges on the way, so its barrier and prefactor may depend strongly on the cell's size."]}], "barriers_of_the_other_hops_that_were_found,_in_r²SCAN_at_the_lower_cutoff_eV": [2.02, 2.06, 2.83]}], "note_on_the_runs": "A run of rough relaxations has up to four, with the time of all and the steps of the longest.", "run_times": ["rough r²SCAN relaxations of a search, in our DFT code, 6 runs (155 atoms): 253 to 2,041 s each on 4 vCPUs (AMD EPYC, AMD EPYC 9755, Intel Xeon).", "rough r²SCAN bands, with their saddles and descents, in our DFT code, 42 runs (155 atoms): 196 to 9,709 s each on 4 vCPUs (AMD EPYC, AMD EPYC 9755, Intel Xeon).", "r²SCAN saddle search and single point, in our DFT code, 2 runs (155 atoms): 270 to 296 s each on 8 vCPUs (AMD EPYC 9755).", "single points in HSE06, DD-PBE0, HISS, with the search for lower states, in our DFT code, 4 runs (155 atoms): 36 to 41 s each on one H100.", "HSE06 saddle search and single point, in our DFT code, 2 runs (155 atoms): 27 to 28 s each on one H100.", "r²SCAN relaxation and single point, in our DFT code, 2 runs (155 atoms): 165 to 234 s each on 8 vCPUs (AMD EPYC, AMD EPYC 9755).", "HSE06 relaxation and single point, in our DFT code, 2 runs (155 atoms): 21 to 49 s each on one H100.", "the whole cell's rough r²SCAN force constants, by finite differences, in our DFT code, 3 runs (155 atoms): 145 to 274 s each on one H100."]}